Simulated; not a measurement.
{"formula": "Hf5Ga3B", "space_group": "P6_3/mcm", "property": "Bader charges", "method": {"name": "r²SCAN, with Bader's analysis of the density", "program": "our DFT code", "known_error": "In our tests on over 100 crystals, our DFT code's and VASP's mean charges of an element differed by 0.01 e in the median, and by about 0.3 e at most, in perchlorates, where our DFT code's match a calculation with all the electrons."}, "notes": ["Sites are numbered by element in the order of the structure's list, and are given only where an element's atoms differ by 0.05 e or more.", "A Bader charge is not an oxidation state: in a salt it's usually smaller, and in an alloy it also counts how the atoms share the space.", "Our own script averages the atoms' charges, and gives any maximum of the density on a bond between two like atoms of a non-metal or metalloid to those atoms.", "Electrons between the atoms, as in an electride, count as an atom's unless the density has a maximum there.", "The values leave out spin–orbit coupling."], "values": {"mean_charges_e": {"Hf": 1.3, "Ga": -1.55, "B": -1.85}, "charges_of_unlike_sites_e": {"Hf1": 0.99, "Hf2": 1.51}, "mean_basin_volumes_Å3": {"Hf": 15.4, "Ga": 22.7, "B": 14.4}}, "structure": {"cell": {"a": 8.098, "c": 5.61}, "sites": [["Hf", "4d", "1/3", "2/3", 0], ["Hf", "6g", 0.2372, 0, 0.25], ["Ga", "6g", 0.6052, 0, 0.25], ["B", "2b", 0, 0, 0]], "relaxed_in": "r²SCAN", "starting_structure": "a guess, made by putting other elements into another crystal's structure, and relaxing or resizing it with learned potentials"}, "ground_state": {"method": "r²SCAN", "program": "our DFT code", "energy_above_hull_meV_per_atom": 9, "magnetic_order": "none"}, "run_times": {"this_property": ["Our DFT code, r²SCAN single point with Bader charges (18 atoms, 324 k-points): 97 s on 4 vCPUs (Intel Xeon)."]}}